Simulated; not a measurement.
{"material": "I4/mmm MoSi₂(101) on P6₃/mmc LaSeF(10-10)", "family": "metals on semiconductors and insulators", "design": {"substrate": "LaSeF", "film": "MoSi2", "fit": 1}, "method": "One abrupt interface between two stoichiometric slabs in vacuum, at 0 K, with the film strained to the substrate. Indices are on the axes of each space group's standard setting. Each crystal was relaxed beforehand in r²SCAN+rVV10 in VASP. The learned potential PET-MAD ranked its faces and endings, and with D3 chose the arrangement, and but for magnetic metals and some other magnets set the film's thinning and inner displacements and each slab's far face, which DFT holds as they are. r²SCAN+rVV10 in our DFT code (PAW, 480 eV, dipole correction) relaxed up to 6 Å on each side of the interface, and the same atoms of each slab alone, for up to three pairs of endings. The values are those of the pair with the highest work of separation less the cost of its two cuts, which is the potential's less what the bare slabs gain in DFT. Band edges are those of the unstrained bulk crystals in HSE06, plus any spin–orbit shift from r²SCAN in VASP, lined up by the atoms' potentials in each slab's middle, and followed to the interface along any field there.", "check_against_measurements": {"summary": "The barriers were compared with published measurements on 249 pairs, whatever face was measured and with a pair's two barriers related by its measured gap, and were 0.45 eV off for electrons and 0.53 for holes (root mean square), with the largest misses on wide gaps. Their differences between two substrates under one metal beat predicting none, though for electrons only narrowly without the gaps of over 5 eV, but those between two metals on one substrate didn't: they were 0.44 eV off against 0.38, though 70% of those measured at 0.2 eV or more had the right sign. The works were compared with those of 62 pairs, mostly from liquid drops on ceramics or glass and then raised by 28% (the median by which the solid metals' calculated surface energies exceed their liquids' measured surface tensions), and were 0.76 J/m² too high on average, most of all on nitrides, SiC and diamond, and their differences were worse than predicting none (1.04 against 0.54 J/m²). The dipole is unchecked. Where two metals' barriers were calculated to differ by 0.65 eV or more, the measured difference was typically a third of that, so a ranking of metals is the calculation's, and may not hold in real contacts. The 25 electron barriers that were calculated at 0.6 eV or less, with 1.5 eV or more for holes, were 0.5 eV too low on average. About a fifth of the library was added after this comparison: most of its magnets, ordered alloys and semimetals, every crystal of over 24 atoms, and those with Pr, Nd or a noble gas. Eleven electron barriers with those metals, seven of them Cr's, were then 0.77 eV off, or 0.43 without Cr on BN, which was 2.2 eV too low. Three more were stopped unfinished.", "properties": {"electron barrier": {"bar": "missed, with an error in a change of substrate of 0.63 eV, against a bar of 0.40 and 1.31 for predicting no change", "least_change_taken_as_resolved": "0.65 eV"}, "hole barrier": {"bar": "missed, with an error in a change of substrate of 0.80 eV, against a bar of 0.40 and 1.71 for predicting no change", "least_change_taken_as_resolved": "0.8 eV"}}, "failed": {"a barrier's change between two metals on one substrate": "an error of 0.44 eV, against a bar of 0.40 and 0.38 for predicting no change", "work of separation": "an error in a change of 1.04 J/m², against a bar of 0.45 and 0.54 for predicting no change"}}, "known_limit": "Against measurements of liquid metals on crystals with a gap, this method's works of separation did worse than predicting no change. They are those of ideal, clean faces, and can be many times the measured ones, above all on diamond, SiC and nitrides.", "warnings": ["Nothing tests how far the two crystals would react in time, or whether this interface could be grown. Other faces, endings or oxygen contents can give very different values."], "substrate": {"formula": "LaSeF", "space_group": "P6_3/mmc", "lattice_lengths_A": [4.205, 4.205, 8.193], "face": "(10-10)", "cells_in_the_ending": 1, "outer_planes_before_relaxing": "F, La at 1.2 Å, Se₂ at 2.4 Å", "on_the_relaxed_bare_face": "each element's outermost atom lies at a depth of 0.0 Å for F, 1.2 Å for La and 2.4 Å for Se", "hse06_gap_eV": 2.45, "r2scan_rvv10_gap_without_spin_orbit_coupling_eV": 2.08, "spin_orbit_coupling_included": true, "bare_ionisation_energy_eV": 5.4, "bare_electron_affinity_eV": 2.95}, "film": {"formula": "MoSi2", "space_group": "I4/mmm", "lattice_lengths_A": [3.198, 3.198, 7.817], "face": "(101)", "cells_in_the_ending": 1, "outer_planes_before_relaxing": "Si, Mo at 1.0 Å, Si at 2.0 Å, Si at 3.0 Å", "on_the_relaxed_bare_face": "each element's outermost atom lies at a depth of 0.0 Å for Si and 0.9 Å for Mo", "note": "The lattice lengths are the unstrained crystal's, and the bare levels the strained film's.", "bare_work_function_eV": 5.12}, "fit": "5 cells of MoSi₂(101) on 2 of LaSeF(10-10), with [10-1] along [1-210], in 68.9 Å² and 120 atoms; the film is strained by +2.5% and −0.4% in the plane and −0.5% along its normal", "values": {"electron_barrier_eV": 0.54, "hole_barrier_eV": 1.91, "work_of_separation_J_per_m2": 0.44, "shortest_distance_across_A": 1.81, "interface_dipole_eV": 1.63}, "standard_errors": {}, "definitions": {"electron_barrier_eV": "The substrate's conduction edge less the Fermi level.", "hole_barrier_eV": "The Fermi level less the substrate's valence edge.", "work_of_separation_J_per_m2": "The energy to part the interface into two relaxed slabs, with the film still strained.", "shortest_distance_across_A": "The shortest distance between an atom of the substrate and one of the film.", "interface_dipole_eV": "How far joining raises the film's levels against the substrate's, from where a common vacuum level puts them."}, "search": ["the learned potential PET-MAD, with D3's dispersion, relaxed 32 placings, and has a work of separation of 0.48 J/m² for this one", "LaSeF ends, before relaxing and in one cell of its face, in F, La at 1.2 Å, Se₂ at 2.4 Å", "MoSi₂ ends, before relaxing and in one cell of its face, in Si, Mo at 1.0 Å, Si at 2.0 Å, Si at 3.0 Å"], "other_endings": [], "bonding": "shortest distance across 1.81 Å (Si–F, the film's atom first); contacts within 1.17 times their covalent radii and 0.7 Å of both atoms' shortest: Si–F 2.9 per nm² at 1.81 Å, Mo–La 2.9 per nm² at 3.95 Å", "structure": {"cell_A": [[-8.411, 0.0, 0.0], [-4.205, -8.193, 0.0], [0.0, 0.0, 44.8]], "symbols": "F La Se Se La F La F Se Se La F La F Se Se La F La F Se Se La F La F Se Se La F F La Se Se La F La F Se Se La F La F Se Se La F La F Se Se La F La F Se Se La F Si Mo Si Si Mo Si Si Mo Si Si Mo Si Si Mo Si Si Mo Si Si Mo Si Si Mo Si Si Mo Si Si Mo Si Si Mo Si Si Mo Si Si Mo Si Si Mo Si Si Mo Si Si Mo Si Si Mo Si Si Mo Si Si Mo Si Si Mo Si", "substrate_atoms": 60, "positions_from_the_learned_potential_A": [[-4.21, -6.15, 6.68], [-6.31, -6.15, 7.9], [-8.41, -0.03, 9.05], [-4.2, -4.07, 9.05], [-6.31, -2.05, 10.25], [-6.31, -6.15, 10.26], [-8.41, -6.14, 11.46], [-8.41, -2.05, 11.49], [-2.11, -0.01, 12.69], [-6.31, -4.09, 12.69], [-4.21, -2.05, 13.9], [-4.21, -6.14, 13.9], [-6.31, -6.14, 15.12], [-6.31, -2.05, 15.12], [-0.0, 0.0, 16.33], [-4.21, -4.1, 16.33], [-6.31, -2.05, 17.54], [-6.31, -6.14, 17.54], [-8.41, -6.14, 18.76], [-8.41, -2.05, 18.76], [-6.32, -8.18, 19.99], [-6.32, -4.11, 20.0], [-4.2, -2.06, 21.17], [-4.2, -6.14, 21.18], [-6.29, -6.13, 22.42], [-6.31, -2.04, 22.39], [-4.21, -0.02, 23.75], [-8.42, -4.07, 23.75], [-6.31, -2.07, 24.74], [-8.42, -1.68, 26.02], [-8.41, -6.15, 6.68], [-10.51, -6.15, 7.9], [-4.2, -0.03, 9.05], [-8.41, -4.07, 9.05], [-2.1, -2.05, 10.25], [-10.51, -6.15, 10.26], [-4.2, -6.14, 11.46], [-4.2, -2.05, 11.49], [-6.31, -0.01, 12.69], [-2.11, -4.09, 12.69], [-8.41, -2.05, 13.9], [-8.41, -6.14, 13.9], [-10.51, -6.14, 15.12], [-2.1, -2.05, 15.12], [-4.21, 0.0, 16.33], [-8.41, -4.1, 16.33], [-2.1, -2.05, 17.54], [-10.51, -6.14, 17.54], [-4.21, -6.14, 18.76], [-4.21, -2.05, 18.76], [-10.51, -8.18, 19.99], [-10.51, -4.11, 20.0], [-8.41, -2.03, 21.17], [-8.41, -6.14, 21.26], [-10.53, -6.14, 22.42], [-2.11, -2.04, 22.39], [-4.21, -8.16, 23.58], [-4.21, -4.12, 23.58], [-2.11, -2.0, 24.75], [-4.21, -2.4, 26.02], [-9.57, -7.77, 38.12], [-7.13, -7.77, 37.27], [-8.88, -6.13, 36.37], [-6.49, -6.12, 35.41], [-8.27, -7.77, 34.38], [-10.06, -6.13, 33.42], [-7.68, -6.13, 32.46], [-9.47, -7.76, 31.49], [-7.04, -7.75, 30.48], [-8.85, -6.13, 29.47], [-2.2, -1.2, 28.66], [-8.15, -7.79, 27.7], [-5.37, -6.13, 38.12], [-11.33, -6.13, 37.27], [-4.67, -4.49, 36.37], [-10.69, -4.49, 35.41], [-4.07, -6.13, 34.38], [-5.85, -4.49, 33.42], [-3.47, -4.49, 32.45], [-5.27, -6.13, 31.49], [-11.23, -6.13, 30.46], [-4.64, -4.53, 29.51], [-10.61, -7.78, 28.59], [-3.95, -6.13, 27.69], [-9.57, -4.49, 38.12], [-7.13, -4.49, 37.27], [-8.88, -2.85, 36.37], [-6.49, -2.85, 35.41], [-8.27, -4.49, 34.38], [-1.65, -2.85, 33.42], [-7.68, -2.85, 32.45], [-9.47, -4.49, 31.49], [-7.04, -4.51, 30.49], [-8.85, -2.88, 29.53], [-6.41, -6.13, 28.6], [-8.15, -4.47, 27.7], [-5.37, -2.85, 38.12], [-2.92, -2.85, 37.27], [-4.67, -1.21, 36.37], [-2.28, -1.21, 35.41], [-4.07, -2.85, 34.38], [-5.85, -1.21, 33.42], [-3.47, -1.21, 32.45], [-5.26, -2.85, 31.49], [-2.83, -2.86, 30.47], [-4.64, -1.19, 29.52], [-10.61, -4.49, 28.59], [-3.97, -2.82, 27.77], [-1.16, -1.21, 38.12], [-7.13, -1.21, 37.27], [-4.67, -7.76, 36.37], [-10.69, -7.76, 35.41], [-8.27, -1.21, 34.38], [-5.85, -7.76, 33.42], [-11.88, -7.77, 32.45], [-1.06, -1.21, 31.49], [-7.04, -1.2, 30.47], [-4.64, -7.74, 29.51], [-6.41, -2.88, 28.66], [-8.18, -1.25, 27.77]], "relaxed_positions_A": [[-4.21, -6.15, 6.68], [-6.31, -6.15, 7.9], [-8.41, -0.03, 9.05], [-4.2, -4.07, 9.05], [-6.31, -2.05, 10.25], [-6.31, -6.15, 10.26], [-8.41, -6.14, 11.46], [-8.41, -2.05, 11.49], [-2.11, -0.01, 12.69], [-6.31, -4.09, 12.69], [-4.21, -2.05, 13.9], [-4.21, -6.14, 13.9], [-6.31, -6.14, 15.12], [-6.31, -2.05, 15.12], [0.0, 0.0, 16.33], [-4.21, -4.1, 16.33], [-6.31, -2.05, 17.54], [-6.31, -6.14, 17.54], [-8.41, -6.14, 18.76], [-8.41, -2.05, 18.76], [-6.32, -8.18, 19.98], [-6.32, -4.11, 19.98], [-4.22, -2.06, 21.19], [-4.21, -6.14, 21.17], [-6.31, -6.14, 22.42], [-6.32, -2.05, 22.39], [-4.22, -0.02, 23.7], [-8.43, -4.08, 23.7], [-6.37, -2.0, 24.75], [-8.5, -1.64, 26.03], [-8.41, -6.15, 6.68], [-10.51, -6.15, 7.9], [-4.2, -0.03, 9.05], [-8.41, -4.07, 9.05], [-2.1, -2.05, 10.25], [-10.51, -6.15, 10.26], [-4.2, -6.14, 11.46], [-4.2, -2.05, 11.49], [-6.31, -0.01, 12.69], [-2.11, -4.09, 12.69], [-8.41, -2.05, 13.9], [-8.41, -6.14, 13.9], [-10.51, -6.14, 15.12], [-2.1, -2.05, 15.12], [-4.21, 0.0, 16.33], [-8.41, -4.1, 16.33], [-2.1, -2.05, 17.54], [-10.51, -6.14, 17.54], [-4.21, -6.14, 18.76], [-4.21, -2.05, 18.76], [-10.51, -8.18, 19.98], [-10.51, -4.11, 19.98], [-8.42, -2.04, 21.19], [-8.42, -6.14, 21.24], [-10.53, -6.14, 22.42], [-2.12, -2.05, 22.39], [-4.22, -8.15, 23.56], [-4.22, -4.13, 23.56], [-2.16, -2.09, 24.75], [-4.31, -2.46, 26.04], [-9.55, -7.77, 38.08], [-7.11, -7.77, 37.23], [-8.86, -6.13, 36.33], [-6.46, -6.13, 35.37], [-8.25, -7.77, 34.35], [-10.04, -6.13, 33.38], [-7.65, -6.13, 32.41], [-9.43, -7.76, 31.44], [-7.02, -7.76, 30.43], [-8.81, -6.13, 29.44], [-2.17, -1.18, 28.6], [-8.12, -7.79, 27.65], [-5.34, -6.13, 38.08], [-11.31, -6.13, 37.23], [-4.65, -4.49, 36.33], [-10.67, -4.49, 35.37], [-4.04, -6.13, 34.35], [-5.83, -4.49, 33.38], [-3.44, -4.49, 32.4], [-5.22, -6.13, 31.45], [-11.21, -6.13, 30.41], [-4.61, -4.52, 29.47], [-10.57, -7.78, 28.53], [-3.88, -6.13, 27.65], [-9.55, -4.49, 38.08], [-7.11, -4.49, 37.23], [-8.86, -2.86, 36.33], [-6.46, -2.85, 35.37], [-8.25, -4.49, 34.35], [-1.63, -2.85, 33.38], [-7.65, -2.85, 32.41], [-9.43, -4.5, 31.44], [-7.02, -4.51, 30.43], [-8.83, -2.87, 29.47], [-6.37, -6.13, 28.56], [-8.11, -4.47, 27.66], [-5.34, -2.86, 38.08], [-2.9, -2.86, 37.23], [-4.65, -1.22, 36.33], [-2.26, -1.21, 35.37], [-4.04, -2.86, 34.35], [-5.83, -1.22, 33.38], [-3.44, -1.22, 32.41], [-5.22, -2.86, 31.44], [-2.8, -2.86, 30.43], [-4.63, -1.19, 29.47], [-10.57, -4.49, 28.53], [-3.88, -2.82, 27.76], [-1.14, -1.22, 38.08], [-7.11, -1.22, 37.23], [-4.65, -7.77, 36.33], [-10.67, -7.77, 35.37], [-8.25, -1.22, 34.35], [-5.83, -7.77, 33.38], [-11.85, -7.77, 32.41], [-1.02, -1.21, 31.45], [-7.01, -1.21, 30.43], [-4.61, -7.74, 29.47], [-6.38, -2.89, 28.6], [-8.09, -1.24, 27.75]], "largest_force_eV_per_A": 0.021}, "run_times": ["structure search with the learned potential PET-MAD and D3 (120 atoms): 195 s on 16 vCPUs (AMD EPYC).", "r²SCAN+rVV10 potentials and edges of a bulk crystal in our DFT code (6 atoms): 6 s on 16 vCPUs (AMD EPYC).", "HSE06 band edges of a bulk crystal in our DFT code (6 atoms): 10 s on 16 vCPUs (AMD EPYC).", "r²SCAN+rVV10 relaxation of a slab in our DFT code, 3 runs (60 to 120 atoms): 35 to 210 s each on 16 vCPUs (AMD EPYC, Intel Xeon).", "r²SCAN+rVV10 single point of a slab in our DFT code, 3 runs (60 to 120 atoms): 40 to 493 s each on 16 vCPUs (AMD EPYC, Intel Xeon)."]}